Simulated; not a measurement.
{"formula": "SiTe2", "space_group": "P2_1/c", "property": "Seebeck coefficient against doping and temperature", "of": {"carriers": "holes"}, "method": {"name": "Boltzmann equation at a constant relaxation time, on r²SCAN's bands with spin–orbit coupling and without rVV10", "program": "The DFT code and BoltzTraP2 26.3.1", "known_error": "In our tests on 18 doped crystals with gaps under 1 eV in r²SCAN, it missed 76 measured coefficients by 24 μV/K in the median, and nine in ten by under 100. Our checks add no k-points between the lines that a note describes, so a value can occasionally be off by several times what they show, above all where many bands cross near an edge, as in a supercell."}, "notes": ["Each mass is that of one parabolic band with as many holes and the same conductivity or Seebeck coefficient. Those are of the holes alone, and count the undoped crystal's own among them.", "The values without an axis are for grains of all orientations side by side. In so low a symmetry the axes are the conductivity's principal ones, which are found anew at each doping and temperature.", "While one sign of carrier conducts, the coefficient depends on how the relaxation time changes with energy, and not on its length. The second set of values has scattering in proportion to the density of states, which in doped crystals missed measurements by more, nearly always falling short, and sometimes had the wrong sign.", "Doping only moves the Fermi level in the static crystal's bands, which is crude at 10²¹ per cm³. Phonon drag and polarons are left out, and whether the crystal can be so doped or so heated isn't calculated.", "The remaining notes are on the crystal's structure and ground state.", "Without spin–orbit coupling, a narrow gap in r²SCAN+rVV10 of a compound of Sb, Te, Hg or Tl can be too wide as well as too narrow.", "With spin–orbit coupling a gap in r²SCAN+rVV10 is usually too narrow, so it needn't be nearer the real one than the gap without."], "caution": "Some of these results are doubtful; see the notes after them.", "values": {"net_doping_per_cm3": [1e+18, 1e+19, 1e+20, 1e+21], "seebeck_coefficient_microvolt_per_K": {"300 K": [411, 223, 96, 65], "600 K": [553, 360, 199, 105], "900 K": [271, 450, 275, 132]}, "seebeck_coefficient_with_scattering_by_density_of_states_microvolt_per_K": {"300 K": [343, 156, 24, -15], "600 K": [446, 252, 81, -3], "900 K": [203, 322, 144, 20]}, "seebeck_coefficient_by_axis_microvolt_per_K": {"best conducting": {"300 K": [400, 211, 78, 76], "600 K": [522, 329, 171, 123], "900 K": [166, 482, 303, 150]}, "second": {"300 K": [422, 235, 110, 64], "600 K": [580, 387, 225, 97], "900 K": [372, 420, 258, 122]}, "third": {"300 K": [420, 233, 106, 49], "600 K": [569, 376, 205, 85], "900 K": [293, 447, 260, 112]}}, "conductivity_over_relaxation_time_1e18_per_ohm_m_s": {"300 K": [0.049, 0.47, 3.6, 23], "600 K": [0.036, 0.35, 3.1, 20], "900 K": [0.046, 0.26, 2.4, 18]}, "conductivity_over_relaxation_time_by_axis_1e18_per_ohm_m_s": {"best conducting": {"300 K": [0.071, 0.67, 4.4, 27], "600 K": [0.044, 0.43, 3.4, 25], "900 K": [0.052, 0.28, 2.7, 23]}, "second": {"300 K": [0.04, 0.38, 3.4, 25], "600 K": [0.033, 0.33, 3.1, 21], "900 K": [0.045, 0.28, 2.5, 18]}, "third": {"300 K": [0.037, 0.36, 3.1, 16], "600 K": [0.031, 0.3, 2.7, 15], "900 K": [0.04, 0.23, 2.1, 13]}}, "undoped_seebeck_coefficient_microvolt_per_K": {"600 K": -156, "900 K": -159}, "undoped_seebeck_coefficient_with_scattering_by_density_of_states_microvolt_per_K": {"600 K": -35, "900 K": -152}, "undoped_seebeck_coefficient_by_axis_microvolt_per_K": {"best conducting": {"600 K": -276, "900 K": -274}, "second": {"600 K": -86, "900 K": -45}, "third": {"600 K": -47, "900 K": -99}}, "undoped_conductivity_over_relaxation_time_1e18_per_ohm_m_s": {"600 K": 0.0015, "900 K": 0.042}, "undoped_conductivity_over_relaxation_time_by_axis_1e18_per_ohm_m_s": {"best conducting": {"600 K": 0.002, "900 K": 0.054}, "second": {"600 K": 0.0014, "900 K": 0.037}, "third": {"600 K": 0.0013, "900 K": 0.035}}, "undoped_carriers_of_each_sign_per_cm3": {"600 K": 1.8e+16, "900 K": 5.8e+17}, "fermi_level_below_the_valence_band_top_eV": {"300 K": [-0.06, 0.01, 0.12, 0.29], "600 K": [-0.19, -0.07, 0.07, 0.27], "900 K": [-0.35, -0.19, 0.0, 0.23]}, "conductivity_mass_in_electron_masses": {"300 K": [0.57, 0.6, 0.78, 1.2], "600 K": [0.78, 0.8, 0.92, 1.4], "900 K": [1.1, 1.1, 1.2, 1.6]}, "seebeck_mass_in_electron_masses": {"300 K": [0.53, 0.54, 0.74, 2.2], "600 K": [0.8, 0.82, 1.0, 1.9], "900 K": [1.2, 1.2, 1.3, 1.7]}, "highest_power_factor_over_relaxation_time_1e10_W_per_m_K2_s": {"300 K": 9.7, "600 K": 23, "900 K": 31}, "doping_at_that_power_factor_per_cm3": {"300 K": 1e+21, "600 K": 9e+20, "900 K": 8e+20}, "seebeck_coefficient_at_that_power_factor_microvolt_per_K": {"300 K": 65, "600 K": 108, "900 K": 148}, "with_a_coefficient_of_at_least_100_microvolt_per_K": {"highest_power_factor_over_relaxation_time_1e10_W_per_m_K2_s": {"300 K": 3.2}, "doping_at_that_power_factor_per_cm3": {"300 K": 9e+19}, "seebeck_coefficient_at_that_power_factor_microvolt_per_K": {"300 K": 101}}, "gap_of_these_bands_eV": 0.81}, "structure": {"cell": {"a": 6.697, "b": 9.222, "c": 6.615, "beta": 98.33}, "sites": [["Si", "4e", 0.1218, 0.1346, 0.1179], ["Te", "4e", 0.2521, 0.6063, 0.5048], ["Te", "4e", 0.2538, 0.132, 0.4941]], "relaxed_in": "r²SCAN+rVV10", "starting_structure": "a guess, made by putting other elements into another crystal's structure, and relaxing or resizing it with learned potentials"}, "ground_state": {"method": "r²SCAN+rVV10", "program": "dft", "energy_above_hull_meV_per_atom": 7, "magnetic_order": "none"}, "notes_on_the_results": {"notes": ["The undoped crystal's own electrons and holes change the coefficient by 10 μV/K or more up to 10¹⁸ per cm³ at 900 K, and the second set's often at heavier doping and lower temperature too. Those values hang on the gap, and on giving electrons and holes the same relaxation time. r²SCAN usually makes a gap too narrow. HSE06 gives these bands a gap of 1.17 eV.", "The bands have a gap of 0.81 eV, against a gap of 0.98 eV without spin–orbit coupling.", "Within 0.3 eV of their top, the valence bands have maxima at Γ (one valley) and at Γ (one valley, 0.30 eV lower).", "The sums count the calculated bands' states within 1.2 eV of the band edges, with BoltzTraP2's limit on the Fermi function's argument (fd._FD_XMAX) set to 60. For the second set, our script finds the mean squared velocity at each energy in bins of 0.005 meV, on up to eight randomly shifted k-meshes.", "BoltzTraP2 interpolated the bands from 1,375 k-points that symmetry leaves distinct, and misses further points near the edges by about 1 meV. The crystal's lattice planes lie up to 9.2 Å apart, so each k-point near a band edge was put on a line of 16 across the zone, at right angles to those planes. As a check, the sums were repeated with lines of half as many, and with a Fourier series that is smoother from one line to the next, each time with other random shifts. That changes the given tables of Seebeck coefficients and conductivities by 5% or less, with a coefficient's size taken as at least 86 μV/K and at most 500.", "The undoped values hang on the gap, and the coefficient above all on the assumption that electrons and holes have the same relaxation time. At 600 K they hold only for a perfect crystal, since a real one's defects can outnumber so few carriers. At 300 K so few carriers cross the gap that they aren't given.", "The highest power factor is sought among the dopings of 10¹⁷ to 10²¹ per cm³ that give the coefficient the carriers' own sign, and leave the Fermi level within 0.5 eV of the gap. At 300 K it is still rising at one of those limits. At 300 K its coefficient is under 100 μV/K in size, so the carriers' own conduction of heat would leave a poor thermoelectric.", "The remaining notes are on the crystal's structure and ground state.", "The crystal lies 7 meV per atom above another structure of this formula, one built by analogy with a form of SiS₂, in space group P2_1/c too, whose strongest bonds, judged by their lengths, form a three-dimensional network."]}, "run_times": {"this_property": ["r²SCAN single point, 2 runs (12 atoms): 13 s (24 k-points) and 27 s (96 k-points) on 4 vCPUs (AMD EPYC).", "r²SCAN single point with band energies, 2 runs (12 atoms, 24 k-points): 7 s (bands at 41 k-points) and 12 s (bands at 47 k-points) on 16 vCPUs (AMD EPYC).", "r²SCAN single point with band energies (12 atoms, 24 k-points, bands at 34 k-points): 22 s on 4 vCPUs (AMD EPYC).", "r²SCAN+SOC single point with band energies, 4 runs (12 atoms, 24 k-points): from 12 s (bands at 5 k-points) to 54 s (bands at 150 k-points) on 16 vCPUs (AMD EPYC), summing to 2.3 min.", "r²SCAN+SOC single point with band energies, 5 runs (12 atoms, 24 k-points): from 3.7 min (bands at 220 k-points) to 6.9 min (bands at 219 k-points) on 16 vCPUs (Intel Xeon), summing to 25 min.", "BoltzTraP2, band interpolation and Boltzmann transport, 3 runs (12 atoms, 10 bands): from 32 s to 48 s (both of those: 1,375 irreducible k-points) on 4 vCPUs (AMD EPYC), summing to 1.9 min.", "BoltzTraP2, band interpolation and search for valleys (12 atoms, 10 bands, 282 irreducible k-points): 8 s on 4 vCPUs (Intel Xeon).", "Together these used 7.6 vCPU-hours."]}}